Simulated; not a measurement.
{"what": "One Ar atom of 50 eV hits α-quartz SiO₂(0001) with 9.7 geminal silanols per nm², after 6.3 exchanges per nm² of OH for Cl, along the normal, as an ion from a plasma would", "aimed_at": "a point 0.1 Å from the highest Si atom", "series": "Other records change one of the energy, the projectile, the angle, the aim and the surface.", "method": "Born–Oppenheimer dynamics on r²SCAN forces from plane-wave PAW DFT in VASP, at a cutoff of 400 eV, with the PAW files Si_GW, O_GW_new, H_GW, Cl_h and Ar_GW, the Γ point, Gaussian smearing of 0.08 eV and no dipole correction. Our script moved the atoms by velocity Verlet, with a varying time step. The slab was relaxed in r²SCAN, to forces of 0.04 eV/Å, and starts at rest, with no thermal or zero-point motion. The Ar arrives as a neutral atom with 50 eV far from the surface, and stands for an ion that has been neutralised on its way in. The atoms at the slab's back are on weak springs, with friction and a mass of at least 16 daltons, so that they take up the shock as a deep solid would. Atoms over 4.8 Å to the side of the first contact have a weaker friction, which takes up what would have spread sideways, unless the projectile has touched them or they're off their sites. Spin-polarised states are tried as atoms come loose. They're also tried every 70 steps while a bond is broken. If a trial's state is lower, and the atom or group that gains the moment is loose, that gets the difference back as motion, having been pulled back by too high a state. Otherwise the difference is lost. Whatever comes clear of the slab is taken out of the cell, and its energy is corrected for the rest of its way by calculating it and the slab apart. The run ends 60 fs after the last atom had 1 eV or was on its way out, or at a limit of time or steps. It goes on for up to 510 fs after the hardest collision while a halogen, or a projectile heavier than He, is driven in and most of the energy is potential, since it may then rebound. If a bond has changed, an atom other than H is over 2 Å from its place, or the slab has gained or lost an atom, it's then relaxed with its back held, which is a sudden quench.", "surface": "The slab was cut from the bulk crystal, with five planes of Si. Its lowest layers are held at the bulk's places, and their cut bonds are capped with OH. Its top was annealed with the learned potential PET-MAD-S 1.6, and r²SCAN+rVV10 then chose among several forms. The modified layer is the lowest of 8,520 structures that a search on learned potentials tried, of which r²SCAN+rVV10 in our DFT code relaxed and ranked the best. It needn't be the form that a plasma leaves. The cell is Si₃₅Cl₉O₇₅H₁₉, over 144 Å², and 12.1 Å thick. Here only 49 atoms count as its back, and the rest are free. Before the impact, as judged by distance, 8 of the cell's 9 Cl atoms are already bonded to the host (as 6 SiCl and 1 SiCl₂), and these molecules or ions lie loose on it: 1 HCl.", "known_errors": "This is one trajectory, and no yield or mean. The first collision changes smoothly with the aim and the energy, but what leaves and what damage stays can change wholly with a shift of a few tenths of an Å, as a real surface's vibrations would bring. The surface is undamaged, where one under a plasma is soon disordered. The electrons stay in their ground state, so an ion's neutralisation energy and any heating of the electrons are left out. Along the part of its path that lies no more than 1 Å outside the slab, Lindhard and Scharff's formula puts the projectile's loss to them at 2.2 eV (4% of its energy), which is only a rough guide for so slow an atom, and ignores the slab's gap, which should lessen it. The usual cells' sizes and frictions were tested with the learned potential NEP89 and a ZBL repulsion, on 780 impacts of Ar at 25 to 75 eV on 13 surfaces, against cells of about 800 to 1,500 atoms, which for the amorphous ones were wider but no deeper. The projectile's fate was the same in 97%, and the energy that it kept differed by a mean 0.4% of the impact's. Where either cell lost an atom off its top, both lost as many in about 70%. The counts of broken bonds differed by 28% of their mean. This sort of impact hasn't been checked against measurements.", "doubts": ["Some of these results are doubtful; see the notes after them."], "depths": "Depths count down from the host's top, which is the highest atom of its own elements in the slab at rest, outside any loose molecule, and are negative above that. Bonds are judged by distance.", "first_atoms_near_the_line_of_flight_in_r²SCAN": [{"atom": "Cl", "depth_Å": -2.73, "off_the_line_by_Å": 1.97, "bonded_to": "1 H", "its_shortest_bond_Å": 1.3, "Bader_charge_e": -0.42}, {"atom": "H", "depth_Å": -1.72, "off_the_line_by_Å": 1.32, "bonded_to": "1 Cl", "its_shortest_bond_Å": 1.3, "Bader_charge_e": 0.4}, {"atom": "O", "depth_Å": 0.0, "off_the_line_by_Å": 1.23, "bonded_to": "1 Si and 1 H", "its_shortest_bond_Å": 0.99, "Bader_charge_e": -1.49}, {"atom": "Cl", "depth_Å": 0.19, "off_the_line_by_Å": 1.8, "bonded_to": "1 Si", "its_shortest_bond_Å": 2.01, "Bader_charge_e": -0.75}], "outcome_in_r²SCAN": "The Ar is reflected, and keeps 0.38 eV (0.8% of its energy). Knocked off the top: HCl (loose before the impact). Once relaxed, atoms of the slab that have moved by over 1 Å: 2 Si, 1 Cl, 4 O and 1 H (the deepest began 4.2 Å beneath the host's top). The furthest move is 2.01 Å. Bonds between its remaining atoms that are broken: 2 Si–O and 1 Si–Cl. New ones: 2 Si–O and 1 Si–Cl (1.63 to 2.03 Å).", "the_trajectory_in_r²SCAN": {"fs": 543, "steps": 400, "the_projectile's_greatest_depth_Å": 0.03, "its_closest_approaches_Å": {"Cl": 1.65, "H": 1.87, "O": 1.89, "Si": 1.53}, "what_came_clear": [{"what": "HCl (loose before the impact)", "through": "the top", "clear_after_fs": 207, "from_depths_Å": [-1.7, -2.7], "kinetic_energy_far_away_eV": 2.01, "degrees_from_the_normal": 73, "cost_of_the_rest_of_its_way_when_taken_out_eV": 0.03, "kinetic_energy_of_spinning_and_vibrating_then_eV": 0.09}, {"what": "Ar", "through": "the top", "clear_after_fs": 497, "kinetic_energy_far_away_eV": 0.38, "degrees_from_the_normal": 21, "turned_by_degrees": 159, "cost_of_the_rest_of_its_way_when_taken_out_eV": 0.01}], "greatest_kinetic_energy_of_one_of_the_slab's_atoms_eV": {"Si": {"in_the_trajectory": 8.26, "from_a_head-on_collision_of_two_free_atoms": 48.48}, "O": {"in_the_trajectory": 6.2, "from_a_head-on_collision_of_two_free_atoms": 40.84}, "Cl": {"in_the_trajectory": 22.07, "from_a_head-on_collision_of_two_free_atoms": 49.82}, "H": {"in_the_trajectory": 0.63, "from_a_head-on_collision_of_two_free_atoms": 4.8}}, "where_the_energy_is_at_the_end_eV": {"the_motion_of_all_that_left": 2.48, "the_motion_of_all_that_stayed": 7.31, "potential_energy": 10.49, "taken_up_by_friction": 31.17, "lost_by_the_total's_error": -1.45}, "some_steps": {"columns": ["fs", "the projectile's depth, Å", "its kinetic energy, eV", "its nearest atom, Å", "the slab's kinetic energy, eV", "the potential energy, eV"], "rows": [[0.8, -5.85, 50.01, "Cl 3.69", 0.0, -0.01], [5.0, -5.2, 49.92, "Cl 3.16", 0.0, 0.08], [9.2, -4.55, 49.47, "Cl 2.68", 0.0, 0.52], [13.4, -3.9, 48.07, "Cl 2.31", 0.06, 1.87], [17.7, -3.25, 46.08, "H 2.06", 0.44, 3.48], [22.1, -2.61, 45.49, "H 1.87", 1.51, 2.98], [26.5, -1.97, 45.39, "H 2.13", 2.42, 2.14], [30.9, -1.34, 40.8, "O 2.04", 2.85, 6.29], [39.8, -0.35, 12.42, "Si 1.62", 16.05, 21.5], [87.7, -0.02, 0.25, "O 3.14", 19.84, 28.67], [209.0, -0.85, 0.36, "O 3.13", 15.26, 21.09], [331.0, -2.4, 0.4, "Cl 3.85", 13.92, 14.22], [493.9, -4.51, 0.39, "Cl 4.05", 8.48, 11.14], [534.7, null, null, null, 7.65, 10.44]]}}, "the_hardest_collision": {"about": "The step with the greatest force on the projectile, before anything had left. Its potential energy counts from the slab at rest and the projectile far away, and is a single point in each method on r²SCAN's structures.", "fs": 39.8, "depth_Å": -0.35, "nearest_atom": "Si", "distance_Å": 1.62, "r²SCAN_force_eV_per_Å": 42.5, "the_projectile's_kinetic_energy_eV": 12.42, "potential_energy_eV": {"r²SCAN": 21.5, "r²SCAN+rVV10": 21.32, "PBEsol": 20.46, "RPBE": 21.96}, "the_methods'_spread": "1.50 eV, which is 3% of the impact's energy"}, "afterwards": {"about": "The slab was relaxed in r²SCAN to forces of 0.06 eV/Å, which can leave a few tenths of an eV of strain. The lasting energy is that of this slab, and of each atom or group that was taken out, relaxed and at rest, over the untouched slab's and the free projectile's. The other methods' are single points on r²SCAN's structures.", "lasting_energy_eV (negative is downhill)": {"r²SCAN": 3.44, "r²SCAN+rVV10": 3.58, "PBEsol": 3.25, "RPBE": 3.66}, "methods_on_its_sign": "they agree", "starting_places_with_no_like_atom_within_1_Å": "2 Si, 2 Cl, 4 O and 2 H", "the_furthest_moves_of_over_1_Å": ["Cl from 0.46 -1.73 -0.19 to 1.65 -2.92 -1.30", "Si from -0.09 -0.03 -1.12 to -0.99 1.05 -1.94", "O from 2.16 -4.43 -1.83 to 2.27 -5.80 -1.44", "O from -2.26 2.47 -4.19 to -1.51 1.94 -3.26", "H from -1.06 1.73 -0.23 to -2.29 2.03 -0.45", "Si from -2.95 3.36 -3.05 to -3.31 4.15 -2.12", "O from -0.94 0.78 0.00 to -1.38 1.69 -0.52", "O from -5.26 4.17 -1.25 to -6.05 3.72 -0.64"]}, "starting_structure": {"about": "36 atoms at and beneath the first contact, relaxed in r²SCAN. All places are in Cartesian Å, with x and y from the aim, and z from the host's top. The line of flight crosses x = y = 0 at z = -1.12.", "cell": [[6.439, 11.153, 0.0], [-12.878, 0.0, 0.0], [0.0, 0.0, 26.1]], "r²SCAN_gap_on_these_k-points_eV": 6.01, "atoms": ["Cl 0.03 1.97 2.73", "H -0.39 1.26 1.72", "Cl 0.62 -4.91 0.69", "Cl 3.82 -1.02 0.66", "Cl 2.73 3.59 0.61", "O -0.94 0.78 0.00", "H 0.49 3.33 -0.07", "Cl -4.43 -1.28 -0.12", "H 4.06 1.02 -0.14", "Cl 0.46 -1.73 -0.19", "H -1.06 1.73 -0.23", "O -0.30 3.28 -0.65", "O 4.40 1.63 -0.82", "Si 4.67 -1.77 -1.06", "Si -0.09 -0.03 -1.12", "Si 3.64 3.01 -1.13", "Si -3.75 -2.89 -1.13", "Si -0.90 4.68 -1.20", "O 1.21 0.77 -1.66", "O -3.45 2.42 -1.83", "O 2.16 -4.43 -1.83", "O -2.37 -2.49 -1.86", "O 3.45 -2.13 -2.07", "O 2.51 2.93 -2.28", "O -0.98 -0.32 -2.44", "Si 2.51 -3.20 -2.85", "Si 1.57 1.75 -2.90", "Si -2.00 -1.43 -3.02", "O 1.22 -2.42 -3.47", "O 0.26 2.45 -3.53", "O -3.33 -0.68 -3.54", "O 2.32 0.95 -4.09", "O -2.26 2.47 -4.19", "O -1.31 -2.21 -4.25", "Si 0.20 -2.51 -4.74", "Si -0.77 2.26 -4.77"]}, "notes_on_the_results": {"doubts": ["The total energy rose by up to 1.45 eV (3% of the impact's energy).", "The run reached its limit of steps at 543 fs, so more might yet have happened."]}, "run_times": ["r²SCAN relaxation in VASP (138 atoms): 2,755 s on 32 vCPUs (AMD EPYC).", "single points of a free atom or molecule in VASP, in several spin states (r²SCAN), 2 runs (1 to 2 atoms): 32 to 84 s each on 16 vCPUs (AMD EPYC).", "a leg of a r²SCAN trajectory in VASP, 3 runs (139 atoms): 6,841 to 7,301 s each on 32 vCPUs (Intel Xeon).", "single points in VASP (r²SCAN, r²SCAN+rVV10, PBEsol, RPBE), 3 runs (136 to 139 atoms): 293 to 353 s each on 32 vCPUs (AMD EPYC, Intel Xeon).", "single points of a free atom or molecule in VASP, in several spin states (r²SCAN, r²SCAN+rVV10, PBEsol, RPBE), 2 runs (1 to 2 atoms): 54 to 90 s each on 16 vCPUs (AMD EPYC).", "r²SCAN relaxation in VASP, after an impact (136 atoms): 2,622 s on 32 vCPUs (AMD EPYC).", "r²SCAN relaxation in VASP, after an impact (2 atoms): 74 s on 4 vCPUs (AMD EPYC).", "r²SCAN single point in VASP, with Bader's charges by critic2 (138 atoms): 158 s on 32 vCPUs (AMD EPYC)."]}